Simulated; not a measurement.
{"film": "amorphous In–Ga oxide (In:Ga = 1:2)", "defect": "one F in place of an O", "series": "F atoms in place of O in amorphous In–Ga oxide (In:Ga = 1:2), from site to site", "method": "Plane-wave PAW DFT in our DFT code, at the one k-point (¼, ¼, ¼) and at the film's own fixed lattice. r²SCAN found the structures, with the middle of a smooth cutoff at 330 eV in the searches and then at 540 eV. HSE06, DD-PBE0 and HISS are single points at those structures, at 510 eV. DD-PBE0 has 1/ε∞ = 0.284 of exact exchange, by the film's calculated ε∞, and HISS is a double range-separated hybrid. An even number of electrons was relaxed without spin, and then tested for a lower magnetic state in r²SCAN, but not in the hybrids. \"HSE06, relaxed\" is no single point, but has each structure converged again in HSE06. At each charge DFT relaxed starting structures about the site. Where a first round of those gave a form of the wanted sort, with an even number of electrons, a learned potential proposed more. The lowest form of that sort was taken, which needn't be the lowest in the cell. Where hops were searched, it then settled, step by step, into any lower minimum that it reaches with its charge kept, either over less than 0.2 eV or, if that minimum is no hop away, by a way no higher than its lowest hop. The film wasn't annealed about it. At +1 it's the ion F⁻ at the chosen O's site, or within 2.5 Å of it. At −1, r²SCAN searched for a form that traps two further electrons on metals, of which one lies within 4.2 Å of that site or of the ion. Where there is none, or the level (+1/−1) lies over the conduction edge, it's a shallow donor as far as this search shows, and any such trap is at most metastable. Its starts had the ion at or beside its site, so that form and level are for an ion that has had no time to diffuse away. Parting into a neutral vacancy and a distant ion is often lower, and is estimated apart, where both were calculated. That adds the vacancy's formation energy to that of the added ion that is its cell's lowest in r²SCAN, with no interaction or barrier. Charge 0 wasn't searched, since all three traps of one electron that we tested gave it to the band in a larger cell. A hop moves the defect by over 1.5 Å, or changes which anions are bonded to each other. It keeps its charge all the way, and in r²SCAN has a barrier back of at least 0.15 eV. Ways on which the charge leaves for a band weren't aimed at, and don't count. A move of under 2.5 Å counts only if the ion both loses a metal and gains one. Changing places with an O was hardly searched. A hop may only cross the void that it's in, and leaving that can take several times as much, so the lowest doesn't show how mobile it is. Its hops were aimed at places between the film's atoms. Most leave its own site vacant, though an O may move in. Those by way of a second vacancy, which may be far lower, weren't searched. A hop's barrier is r²SCAN's highest saddle over the start, with no zero-point energy or correction for images. Where it has several, those within 0.1 eV of that one were tested too, and some lower ones, as where its prefactor is large. Its rate adds the waiting time over any of them that lengthens the wait by a quarter or more in some method. An untested one may still be the slowest. A rate is along that one way, and counts no time in any minimum but the start. A hop's end may fall further. A single hop may be undone, so these aren't the activation energies of diffusion. Climbing-image nudged elastic bands (NEBs) ran towards the likeliest neighbouring minima. A saddle was sought at each hump, and any that converged was relaxed down both sides, until saddles, or NEBs with no hump, joined the two ends, or a few rounds had run. The lowest hops found are given, with each sort of end in turn. Rates are from harmonic transition-state theory with quantum modes and no thermal expansion, times Skodje and Truhlar's tunnelling factor for a parabolic barrier. A prefactor is one saddle's rate divided by exp(−barrier/kT), so it includes the zero-point energy, which the barrier leaves out. Every method's rate has r²SCAN's prefactor, in which any other mode within 15 cm⁻¹ of zero counts as 15. The modes are the whole cell's, at the lower cutoff. Structures and charges are r²SCAN's. A way that was still unjoined after a few rounds of NEBs was dropped, unless those put it under every joined hop, in which case more were run. In, Ga and Zn count as bonded to O, F or N within 2.65, 2.35 and 2.5 Å, and to Cl within 0.35 more. Two anions are bonded within 2.1 Å, or 2.3 with Cl. A metal's count of O leaves out an added O₂. Its bond to O is broken or made if it passes that length by 0.15 Å on both sides.", "film's_making": "The film is modelled by 8 cubic, periodic and stoichiometric cells of 180 atoms, with no surface and no hydrogen of their own. A learned potential cooled each from a melt, at 10 K/ps from 1,900 to 700 K, at no pressure. r²SCAN relaxed the cells to zero pressure, though a cube keeps a shear stress of about 1 GPa, and aged them: it put a vacancy (neutral, and +2) or a proton at each O, or a hydride beside each metal atom, relaxed, undid that and relaxed again, and kept any form that was over 0.04 eV lower with no O–O or metal–metal bond. A wider search can still find lower ones. A sputtered or ALD film isn't made so, and its structure may differ.", "known_errors": "At 14 sites of seven such defects in two compositions, r²SCAN's search was repeated with about twice the starts and paths. Two, of F and Cl in an O's place, found lower starts and hadn't ended. Of the others' 14 lowest barriers, eight stayed within 0.05 eV, and six fell, by 3 to 23%, so a lower hop is often missed. Converged again in cells four times as large, in r²SCAN at the lower cutoff, 13 barriers moved by 0.06 eV (root mean square; 4% of their mean), and one of them by about 20%. Another, which moves 26 atoms, didn't converge there. At the same structures, 94 r²SCAN barriers, none of them O₂'s, differed in VASP by 0.05 eV (root mean square; 4% of their mean), and the oxide ion's by 9%. Against the RPA at the same structures, 131 barriers of F, Cl, N₂ and the oxide ion differed by 8% in r²SCAN, 4% in HSE06, 5% in DD-PBE0 and 14% in HISS (root mean squares, over their mean of 1.3 eV). These defects' prefactors weren't tested, and nor was the harmonic approximation.", "lab_check": "We know of no measured barrier or rate that is surely this defect's, so these values are unchecked.", "cell": {"atoms": "In24 Ga48 O108", "side_Å": 13.02, "film's_density_g/cm³": 5.82}, "site": "cell 1, site 165 (InGa2), an O that was chosen at random, apart from its cell's others", "charges": [{"charge": "+1", "start": {"it_is": "a fluoride ion", "its_anions": [{"atom": "F", "its_metals_(and_how_many_O_each_has)": "Ga at 1.91 Å (3 O), Ga at 2.10 Å (4 O), In at 2.39 Å (5 O)", "Bader_charge_e": -0.79}]}, "search": "18 relaxations at neighbouring places, 22 NEBs and 26 saddles, some of which may be the same", "hops": [{"hop": "F moves to another place", "its_move_Å": 1.75, "its_metals": {"kept": "InGa", "lost": "Ga", "gained": "In"}, "from_its_site_at_the_start_and_the_end_Å": [0.2, 1.7], "an_O_ends_within_1_Å_of_where_it_was": false, "saddles_on_the_way": 2, "at_the_highest": "a rearrangement on the way", "film's_change": {"furthest_move": "F by 1.75 Å", "move_over_0.5_Å": "1 F, 1 O and 1 Ga", "bonds_broken": "2 In–O and 2 Ga–O", "bonds_made": "1 In–O and 2 Ga–O"}, "saddle": {"its_unstable_mode_moves_most": "O", "its_anions": [{"atom": "F", "its_metals_(and_how_many_O_each_has)": "Ga at 1.89 Å (3 O), In at 2.25 Å (5 O), Ga at 2.26 Å (4 O)", "Bader_charge_e": -0.79}], "moving_O's_metals": "Ga at 1.79 Å (4 O), In at 2.07 Å (5 O)", "atoms_within_3.5_Å_of_the_moving_O_xyz": "O 0.00 0.00 0.00; Ga -0.36 0.74 -1.58; In 1.87 -0.86 0.25; F -0.47 -1.48 -2.00; O 1.27 -0.27 2.31; Ga -1.62 -2.08 -0.62; Ga 0.04 1.04 2.50; O -2.63 -0.79 0.23; O 0.78 2.23 -1.50; O 0.83 -2.58 0.84; O -1.79 1.04 2.25; O -2.23 1.31 -1.80; Ga -2.46 -0.66 2.04; O 2.61 -1.30 -1.77", "imaginary_wavenumber_cm⁻¹": 93}, "end": {"it_is": "a fluoride ion", "its_anions": [{"atom": "F", "its_metals_(and_how_many_O_each_has)": "Ga at 2.12 Å (4 O), In at 2.26 Å (5 O), In at 2.34 Å (6 O)", "Bader_charge_e": -0.82}]}, "end_over_the_start_eV": {"r²SCAN": 0.32, "HSE06": 0.18, "DD-PBE0": 0.14, "HISS": 0.01, "HSE06, relaxed": 0.17}, "barrier_eV": {"r²SCAN": 0.52, "HSE06": 0.5, "DD-PBE0": 0.5, "HISS": 0.49, "HSE06, relaxed": 0.48}, "barrier's_range_across_methods": {"eV": 0.03, "percent_of_their_mean": 7}, "zero-point_change_eV": 0.0, "other_saddles_that_slow_it": [{"over_r²SCAN's_highest_eV": {"r²SCAN": -0.01, "HSE06": -0.1, "DD-PBE0": -0.13, "HISS": -0.23}, "imaginary_wavenumber_cm⁻¹": 86, "zero-point_change_eV": 0.05, "prefactor_THz": {"100 °C": 1.2, "250 °C": 1.7, "400 °C": 1.9}}], "rates": {"100 °C": {"prefactor_THz": 5.1, "log10_of_the_rate_per_second": {"r²SCAN": 5.1, "HSE06": 5.9, "DD-PBE0": 6.0, "HISS": 6.0, "HSE06, relaxed": 6.1}, "range_in_decades": 1.0}, "250 °C": {"prefactor_THz": 5.5, "log10_of_the_rate_per_second": {"r²SCAN": 7.2, "HSE06": 7.8, "DD-PBE0": 7.9, "HISS": 8.0, "HSE06, relaxed": 8.0}, "range_in_decades": 0.8}, "400 °C": {"prefactor_THz": 5.7, "log10_of_the_rate_per_second": {"r²SCAN": 8.3, "HSE06": 8.8, "DD-PBE0": 8.9, "HISS": 9.0, "HSE06, relaxed": 9.0}, "range_in_decades": 0.7}}, "notes": ["Its rates count the other saddle given too, while the barrier and the prefactor beside them are those of r²SCAN's highest alone. A height over it is from single points at both saddles, as the search left them, with spin tested only at a narrow gap. Relaxed HSE06 takes HSE06's."]}], "barriers_of_the_other_hops_that_were_found,_in_r²SCAN_at_the_lower_cutoff_eV": [1.11, 2.18], "notes": ["r²SCAN's search also met a minimum 0.93 eV under the start, with the defect 2.6 Å away and 4 of the atoms moved by over 0.5 Å."]}], "note_on_the_runs": "A run of rough relaxations has up to four, with the time of all and the steps of the longest.", "run_times": ["rough r²SCAN relaxations of a search, in our DFT code, 5 runs (180 atoms): 651 to 2,978 s each on 4 vCPUs (AMD EPYC, Intel Xeon).", "rough r²SCAN bands, with their saddles and descents, in our DFT code, 22 runs (180 atoms): 473 to 7,524 s each on 4 vCPUs (AMD EPYC, Intel Xeon).", "r²SCAN saddle search and single point, in our DFT code (180 atoms): 292 s on 8 vCPUs (AMD EPYC).", "single points in HSE06, DD-PBE0, HISS, with the search for lower states, in our DFT code, 2 runs (180 atoms): 54 to 59 s each on one H100.", "HSE06 saddle search and single point, in our DFT code (180 atoms): 35 s on one H100.", "r²SCAN relaxation and single point, in our DFT code (180 atoms): 213 s on 8 vCPUs (AMD EPYC).", "HSE06 relaxation and single point, in our DFT code (180 atoms): 24 s on one H100.", "the whole cell's rough r²SCAN force constants, by finite differences, in our DFT code, 3 runs (180 atoms): 246 to 255 s each on one H100.", "single points in r²SCAN, HSE06, DD-PBE0, HISS, with the search for lower states, in our DFT code, 2 runs (180 atoms): 47 to 49 s each on one H100."]}